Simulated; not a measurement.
{"material": "Fd-3m C(100) on I4mm Pb₂ZrTiO₆(110) [perovskite (100)]", "family": "junctions of semiconductors and insulators", "design": {"substrate": "Pb2ZrTiO6", "film": "C", "fit": 1}, "method": "One abrupt interface between two stoichiometric slabs in vacuum, at 0 K, with the film strained to the substrate. Indices are on the axes of each space group's standard setting. Each crystal was relaxed beforehand in r²SCAN+rVV10 in VASP. The learned potential PET-MAD ranked its faces and endings, and with D3 chose the arrangement, and but for magnetic metals and some other magnets set the film's thinning and inner displacements and each slab's far face, which DFT holds as they are. r²SCAN+rVV10 in our DFT code (PAW, 480 eV, dipole correction) relaxed up to 6 Å on each side of the interface, and the same atoms of each slab alone, for up to three pairs of endings. The values are those of the pair with the highest work of separation less the cost of its two cuts, which is the potential's less what the bare slabs gain in DFT. A bare slab of diamond, Si, Ge or SiC is then run again, as a single point, from parallel and opposed spins on its atoms that lack a fourth neighbour. If that lowers it by over 0.02 J/m², the joined cell is run from the same start. The bare slab is also started with 2 µB on any atom that has only two neighbours, and relaxed from that. A cell that spin lowers by over 0.005 J/m², and leaves with a force of over 0.3 eV/Å, is relaxed again with it, and each cell's lowest state counts. That is done for the first pair of endings, and for any other that trails it by less than the first's bare slabs gain plus 0.15 J/m², and their ranking then counts each joined cell's gain too. Band edges are those of the unstrained bulk crystals in HSE06, plus any spin–orbit shift, lined up by the atoms' potentials in each slab's middle, and followed to the interface along any field there. The spin–orbit shifts of Pb₂ZrTiO₆ are HSE06's own, on that build. They're how far the whole zone's edges move, against the mean potential, when the coupling is turned on.", "check_against_measurements": {"summary": "The valence offsets were compared with published measurements on 103 pairs, whatever face was measured, and the conduction offsets on 40, many of them derived from measured gaps. They were 0.91 and 0.93 eV off (root mean square). Half of the valence offsets were within 0.38 eV, but 19 missed by over 1 eV, and the worst by 3.9 eV. Sorted afterwards, those with a face that is said to be made neutral by a partly filled plane, or with a warning of a field, did no better than predicting no change, and those with a gap of over 6 eV were about 1.2 eV off. The work and the dipole are unchecked. About a fifth of the library was added after this comparison: most of its magnets, ordered alloys and semimetals, every crystal of over 24 atoms, and those with Pr, Nd or a noble gas.", "properties": {"valence offset": {"bar": "missed, with a mean error in a change of 0.92 eV, against a bar of 0.35 and 1.76 for predicting no change", "least_change_taken_as_resolved": "0.95 eV"}, "conduction offset": {"bar": "missed, with a mean error in a change of 0.70 eV, against a bar of 0.35 and 1.42 for predicting no change", "least_change_taken_as_resolved": "0.95 eV"}}}, "known_limit": "Our DFT code often warns that a k-mesh, which is shifted off Γ, lacks the crystal's symmetry. For 107 bulk crystals with that warning, the HSE06 gaps were within 0.1 eV of VASP's. Its effect on the slabs is untested.", "warnings": ["Pb₂ZrTiO₆ is a small ordered cell, which stands for a crystal whose mixed atoms are usually disordered. Its gap and band edges may differ from a random one's by a few tenths of an eV.", "Nothing tests how far the two crystals would react in time, or whether this interface could be grown. Other faces, endings or oxygen contents can give very different values."], "caution": "Some of these results are doubtful; see the notes after them.", "substrate": {"formula": "Pb2ZrTiO6", "space_group": "I4mm", "lattice_lengths_A": [5.683, 5.683, 8.287], "face": "(110)", "cells_in_the_ending": 1, "outer_planes_before_relaxing": "ZrTiO₄, Pb₂O₂ at 2.0 Å", "on_the_relaxed_bare_face": "each element's outermost atom lies at a depth of 0.0 Å for O, 0.1 Å for Zr, 0.2 Å for Ti and 1.7 Å for Pb", "hse06_gap_eV": 3.11, "r2scan_rvv10_gap_without_spin_orbit_coupling_eV": 2.58, "spin_orbit_coupling_included": true, "bare_ionisation_energy_eV": 5.81, "bare_electron_affinity_eV": 2.7}, "film": {"formula": "C", "space_group": "Fd-3m", "lattice_lengths_A": [3.559, 3.559, 3.559], "face": "(100)", "cells_in_the_ending": 1, "outer_planes_before_relaxing": "C, C at 0.9 Å, C at 1.8 Å, C at 2.7 Å", "note": "The lattice lengths are the unstrained crystal's, and the bare levels the strained film's.", "hse06_gap_eV": 5.3, "r2scan_rvv10_gap_without_spin_orbit_coupling_eV": 4.34, "spin_orbit_coupling_included": false, "bare_ionisation_energy_eV": 6.66, "bare_electron_affinity_eV": 1.35}, "fit": "5 cells of C(100) on 1 of Pb₂ZrTiO₆(110), with [031] along [1-11], in 33.3 Å² and 140 atoms; the film is strained by +4.1% and +1.0% in the plane and −0.5% along its normal", "values": {"valence_offset_eV": 1.15, "conduction_offset_eV": 3.35, "work_of_separation_J_per_m2": null, "shortest_distance_across_A": 1.43, "interface_dipole_eV": 1.99, "alignment": "staggered (type II), with the lower conduction edge in Pb₂ZrTiO₆ and the higher valence edge in C"}, "standard_errors": {}, "definitions": {"valence_offset_eV": "The film's valence edge less the substrate's.", "conduction_offset_eV": "The film's conduction edge less the substrate's.", "work_of_separation_J_per_m2": "The energy to part the interface into two relaxed slabs, with the film still strained.", "shortest_distance_across_A": "The shortest distance between an atom of the substrate and one of the film.", "interface_dipole_eV": "How far joining raises the film's levels against the substrate's, from where a common vacuum level puts them."}, "search": ["Pb₂ZrTiO₆ ends, before relaxing and in one cell of its face, in ZrTiO₄, Pb₂O₂ at 2.0 Å", "C ends, before relaxing and in one cell of its face, in C, C at 0.9 Å, C at 1.8 Å, C at 2.7 Å", "Pb₂ZrTiO₆'s indices are on its ordered cell's axes, and its (110) is the (100) face of its parent perovskite", "the far face of C, away from the interface, is capped with hydrogen, which the count of atoms includes"], "other_endings": [], "bonding": "shortest distance across 1.43 Å (C–O, the film's atom first); contacts within 1.17 times their covalent radii and 0.7 Å of both atoms' shortest: C–O 6.0 per nm² at 1.43 Å, C–Ti 3.0 per nm² at 2.24 Å, C–Zr 6.0 per nm² at 2.33–2.84 Å", "structure": {"cell_A": [[5.772, 0.0, 0.0], [-0.177, 5.769, 0.0], [0.0, 0.0, 48.0]], "symbols": "O Pb Pb O Zr Ti O O O O O Pb Pb O Zr Ti O O O O O Pb Pb O Zr Ti O O O O O Pb Pb O Zr Ti O O O O O Pb Pb O Zr Ti O O O O C C C C C C C C C C C C C C C C H H C C C C C C C C C C C C C C C C H H C C C C C C C C C C C C C C C C H H C C C C C C C C C C C C C C C C H H C C C C C C C C C C C C C C C C H H", "substrate_atoms": 50, "positions_from_the_learned_potential_A": [[4.8, 1.56, 6.96], [4.1, 3.86, 7.06], [1.29, 1.42, 6.99], [1.71, 3.7, 7.09], [4.5, 1.13, 8.96], [1.47, 4.09, 8.91], [3.43, 2.86, 9.01], [-0.03, 5.16, 8.85], [2.82, 5.53, 8.88], [0.63, 2.26, 9.06], [1.75, 3.92, 10.92], [1.43, 1.33, 11.07], [4.19, 4.09, 11.02], [4.72, 1.11, 11.04], [1.51, 4.14, 13.0], [4.49, 1.24, 13.0], [0.11, 5.5, 13.0], [3.18, 2.52, 13.0], [0.28, 2.45, 13.0], [3.16, 5.42, 13.0], [4.69, 1.05, 14.95], [4.25, 4.28, 15.01], [1.45, 1.39, 15.01], [1.72, 3.93, 15.07], [4.48, 1.25, 17.02], [1.52, 4.12, 17.02], [3.08, 2.61, 17.02], [0.2, 5.4, 17.02], [3.07, 5.33, 17.02], [0.36, 2.53, 17.02], [1.72, 3.93, 18.97], [1.45, 1.39, 19.03], [4.25, 4.28, 19.03], [4.69, 1.05, 19.09], [1.54, 4.11, 21.03], [4.45, 1.25, 21.09], [0.13, 5.5, 21.19], [3.12, 2.49, 20.95], [0.21, 2.49, 21.15], [3.16, 5.4, 20.89], [4.26, 0.99, 23.01], [4.4, 4.29, 22.88], [1.58, 1.34, 23.05], [2.01, 4.0, 23.08], [4.62, 1.17, 25.17], [1.29, 4.12, 24.86], [2.62, 2.26, 25.61], [0.11, 5.47, 24.54], [2.92, 5.27, 25.52], [0.13, 2.71, 24.52], [1.38, 1.62, 40.02], [0.63, 2.71, 39.2], [5.27, 2.13, 38.3], [0.11, 0.98, 37.42], [1.25, 1.55, 36.54], [0.64, 2.71, 35.66], [5.27, 2.13, 34.77], [0.11, 0.98, 33.89], [1.25, 1.55, 33.0], [0.64, 2.71, 32.12], [5.27, 2.13, 31.23], [0.11, 0.98, 30.37], [1.25, 1.53, 29.51], [0.66, 2.69, 28.69], [5.35, 2.17, 27.69], [0.47, 1.16, 26.86], [2.26, 2.11, 40.27], [1.03, 1.42, 41.04], [2.43, 5.08, 40.02], [1.86, 0.4, 39.2], [0.55, 5.59, 38.3], [1.16, 4.44, 37.42], [2.3, 5.02, 36.54], [1.86, 0.4, 35.66], [0.55, 5.59, 34.77], [1.16, 4.44, 33.89], [2.3, 5.02, 33.0], [1.86, 0.4, 32.12], [0.55, 5.59, 31.23], [1.16, 4.44, 30.36], [2.31, 4.99, 29.45], [1.87, 0.33, 28.6], [0.53, 5.62, 27.69], [0.71, 4.21, 26.96], [3.31, 5.57, 40.27], [2.08, 4.88, 41.04], [4.88, 0.47, 40.02], [4.13, 1.55, 39.2], [3.0, 0.98, 38.3], [3.43, 5.59, 37.42], [4.75, 0.4, 36.54], [4.14, 1.55, 35.66], [3.0, 0.98, 34.77], [3.43, 5.59, 33.89], [4.75, 0.4, 33.0], [4.14, 1.55, 32.12], [3.0, 0.98, 31.23], [3.43, 5.59, 30.34], [4.73, 0.43, 29.47], [4.12, 1.57, 28.52], [2.93, 0.92, 27.66], [3.51, 5.64, 26.76], [-0.01, 0.96, 40.27], [4.53, 0.26, 41.04], [0.15, 3.93, 40.02], [5.18, 5.01, 39.2], [4.04, 4.44, 38.3], [4.66, 3.29, 37.42], [0.02, 3.86, 36.54], [5.18, 5.02, 35.66], [4.05, 4.44, 34.77], [4.66, 3.28, 33.89], [0.02, 3.86, 33.0], [5.18, 5.02, 32.12], [4.05, 4.44, 31.23], [4.65, 3.29, 30.35], [0.02, 3.88, 29.5], [5.15, 5.11, 28.61], [4.09, 4.49, 27.64], [5.17, 3.55, 27.05], [1.04, 4.42, 40.27], [5.58, 3.72, 41.04], [3.65, 2.78, 40.02], [2.9, 3.86, 39.2], [1.77, 3.28, 38.3], [2.39, 2.13, 37.42], [3.52, 2.71, 36.54], [2.91, 3.86, 35.66], [1.77, 3.28, 34.77], [2.39, 2.13, 33.89], [3.52, 2.71, 33.0], [2.91, 3.86, 32.12], [1.77, 3.28, 31.23], [2.4, 2.12, 30.35], [3.52, 2.71, 29.42], [2.91, 3.84, 28.51], [1.69, 3.22, 27.71], [1.99, 1.91, 26.84], [4.53, 3.27, 40.27], [3.31, 2.57, 41.04]], "relaxed_positions_A": [[4.8, 1.56, 6.96], [4.1, 3.86, 7.06], [1.29, 1.42, 6.99], [1.71, 3.7, 7.09], [4.5, 1.13, 8.96], [1.47, 4.09, 8.91], [3.43, 2.86, 9.01], [-0.03, 5.16, 8.85], [2.82, 5.53, 8.88], [0.63, 2.26, 9.06], [1.75, 3.92, 10.92], [1.43, 1.33, 11.07], [4.19, 4.09, 11.02], [4.72, 1.11, 11.04], [1.51, 4.14, 13.0], [4.49, 1.24, 13.0], [0.11, 5.5, 13.0], [3.18, 2.52, 13.0], [0.28, 2.45, 13.0], [3.16, 5.42, 13.0], [4.69, 1.05, 14.95], [4.25, 4.28, 15.01], [1.45, 1.39, 15.01], [1.72, 3.93, 15.07], [4.48, 1.25, 17.02], [1.52, 4.12, 17.02], [3.08, 2.61, 17.02], [0.2, 5.4, 17.02], [3.07, 5.33, 17.02], [0.36, 2.53, 17.02], [1.72, 3.93, 18.97], [1.45, 1.39, 19.03], [4.25, 4.28, 19.03], [4.69, 1.05, 19.09], [1.55, 4.11, 21.03], [4.44, 1.25, 21.09], [0.16, 5.53, 21.23], [3.1, 2.48, 20.95], [0.19, 2.51, 21.15], [3.16, 5.39, 20.88], [4.23, 1.01, 22.99], [4.44, 4.26, 22.89], [1.61, 1.28, 23.05], [2.0, 4.02, 23.11], [4.67, 1.12, 25.15], [1.34, 4.07, 24.87], [2.57, 2.35, 25.58], [0.13, 5.46, 24.52], [2.88, 5.28, 25.54], [0.04, 2.76, 24.57], [1.37, 1.68, 40.04], [0.62, 2.76, 39.22], [5.26, 2.19, 38.32], [0.1, 1.04, 37.44], [1.24, 1.61, 36.56], [0.63, 2.77, 35.68], [5.26, 2.19, 34.79], [0.1, 1.04, 33.91], [1.24, 1.61, 33.02], [0.63, 2.77, 32.14], [5.26, 2.19, 31.25], [0.1, 1.04, 30.38], [1.25, 1.58, 29.51], [0.65, 2.74, 28.7], [5.34, 2.22, 27.69], [0.48, 1.21, 26.86], [2.25, 2.17, 40.29], [1.02, 1.48, 41.06], [2.42, 5.14, 40.04], [1.85, 0.46, 39.22], [0.54, 5.65, 38.32], [1.15, 4.5, 37.44], [2.29, 5.07, 36.56], [1.85, 0.46, 35.68], [0.54, 5.65, 34.79], [1.15, 4.5, 33.91], [2.29, 5.07, 33.02], [1.85, 0.46, 32.14], [0.54, 5.65, 31.25], [1.16, 4.5, 30.38], [2.3, 5.05, 29.46], [1.87, 0.39, 28.6], [0.53, 5.68, 27.7], [0.69, 4.27, 27.0], [3.3, 5.63, 40.29], [2.07, 4.94, 41.06], [4.87, 0.53, 40.04], [4.12, 1.61, 39.22], [2.99, 1.03, 38.32], [3.42, 5.65, 37.44], [4.74, 0.46, 36.56], [4.13, 1.61, 35.68], [2.99, 1.04, 34.79], [3.42, 5.65, 33.91], [4.74, 0.46, 33.02], [4.13, 1.61, 32.14], [2.99, 1.04, 31.25], [3.42, 5.65, 30.36], [4.72, 0.49, 29.48], [4.11, 1.64, 28.51], [2.93, 0.98, 27.65], [3.49, 5.7, 26.76], [-0.02, 1.02, 40.29], [4.52, 0.32, 41.06], [0.14, 3.99, 40.04], [5.17, 5.07, 39.22], [4.03, 4.5, 38.32], [4.65, 3.34, 37.44], [0.01, 3.92, 36.56], [5.17, 5.07, 35.68], [4.04, 4.5, 34.79], [4.65, 3.34, 33.91], [0.01, 3.92, 33.02], [5.17, 5.07, 32.14], [4.04, 4.5, 31.25], [4.64, 3.35, 30.36], [0.02, 3.94, 29.52], [5.15, 5.16, 28.62], [4.07, 4.55, 27.64], [5.18, 3.63, 27.1], [1.03, 4.48, 40.29], [5.57, 3.78, 41.06], [3.64, 2.83, 40.04], [2.89, 3.92, 39.22], [1.76, 3.34, 38.32], [2.38, 2.19, 37.44], [3.51, 2.77, 36.56], [2.9, 3.92, 35.68], [1.76, 3.34, 34.79], [2.38, 2.19, 33.91], [3.51, 2.77, 33.02], [2.9, 3.92, 32.14], [1.76, 3.34, 31.25], [2.38, 2.18, 30.36], [3.51, 2.77, 29.43], [2.9, 3.9, 28.51], [1.69, 3.28, 27.71], [1.99, 1.97, 26.84], [4.53, 3.32, 40.29], [3.3, 2.63, 41.06]], "largest_force_eV_per_A": 0.138}, "spins_of_the_dangling_bonds": ["from a start with 2 µB on any atom with only two neighbours, and in our DFT code's spheres, the 5 atoms with dangling bonds on C's joining face keep 0.09 to 0.67 µB, of both signs, when it's bare, and next to none in the joined cell, which started with parallel spins", "spin on the dangling bonds of its joining face lowers C's bare slab by 0.18 J/m², once it's relaxed again", "starting the dangling bonds with spin lowers the joined cell by next to nothing"], "notes_on_the_results": {"warnings": ["Alone, the slab of C has states deep in its gap, as a face that isn't fully reconstructed does. Its bare levels, the dipole and the work may therefore be far from a real surface's, and so may the line-up where the crystals hardly bond.", "The dangling bonds' spins were started only in the collinear ways that the method names, on structures that were found without them. r²SCAN often favours magnetism too much, and the real face may have none.", "The bare face of C has an atom with only two neighbours. Such an atom's two spins can lie parallel or paired at nearly the same energy, with quite different levels.", "DFT also relaxed another pair of endings, which ranked 0.71 J/m² behind before those spins were tried. That is more than the spins are likely to make up, so it wasn't run with them, and its values aren't given.", "The comparison with measurements had no search of the whole zone, and took every spin–orbit shift from r²SCAN, so it doesn't test how the edges of Pb₂ZrTiO₆ are found here."], "why_null": "Values of work_of_separation_J_per_m2 that aren't known to be sound are left out."}, "run_times": ["structure search with the learned potential PET-MAD and D3 (140 atoms): 790 s on 16 vCPUs (AMD EPYC).", "r²SCAN+rVV10 potentials and edges of a bulk crystal in our DFT code, 2 runs (2 to 10 atoms): 7 s each on 16 vCPUs (AMD EPYC).", "HSE06 band edges of a bulk crystal in our DFT code, 2 runs (2 to 10 atoms): 4 to 39 s each on 16 vCPUs (AMD EPYC, Intel Xeon).", "r²SCAN+rVV10 relaxation of a slab in our DFT code, 7 runs (50 to 140 atoms): 40 to 1,051 s each on 16 vCPUs (AMD EPYC, Intel Xeon).", "r²SCAN+rVV10 single point of a slab in our DFT code, 5 runs (50 to 140 atoms): 25 to 68 s each on 16 vCPUs (AMD EPYC, Intel Xeon).", "r²SCAN+rVV10 single point of a slab, from further starts of its spins, in our DFT code, 6 runs (90 to 140 atoms): 59 to 203 s each on 16 vCPUs (AMD EPYC, Intel Xeon).", "r²SCAN+rVV10 relaxation of a slab, from further starts of its spins, in our DFT code, 3 runs (90 atoms): 425 to 862 s each on 16 vCPUs (AMD EPYC, Intel Xeon).", "HSE06 band edges of Pb₂ZrTiO₆, at listed points and over the zone, in our DFT code (10 atoms): 21 s on 16 vCPUs (AMD EPYC).", "HSE06 band edges of Pb₂ZrTiO₆ over the zone, without and with spin–orbit coupling, each started from r²SCAN, in our DFT code (10 atoms): 351 s on 16 vCPUs (Intel Xeon).", "HSE06 band edges of C, at listed points and over the zone, in our DFT code (2 atoms): 6 s on 16 vCPUs (AMD EPYC)."]}